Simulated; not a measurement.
{"title": "The binding of Cu–O pairs in NiAl", "host": {"structure": "CsCl type", "space_group": "Pm-3m (221)", "sites_in_the_supercell": 108, "its_shortest_side_Å": 12.1}, "method": "Plane-wave PAW DFT in VASP 6.6.1, at 0 K and with no zero-point energy, in one periodic supercell of the ideal crystal. The learned potential PET-MAD proposed starts, and r²SCAN relaxed them. PBEsol and RPBE are single points on those structures, scaled to each one's own volume, and might themselves prefer others. All three share r²SCAN's corrections for a denser k-mesh and for elastic images. Relaxations were at a fixed lattice, at 420 eV on a 2×2×2 Γ-centred mesh. The pairs' began shaken, and any symmetry that they nearly ended with was then made exact. The guests' values are from final single points at 500 eV, on a 4×4×4 Γ-centred mesh, with Gaussian smearing of 0.2 eV extrapolated to none. The denser mesh is 6×6×6 Γ-centred, with r²SCAN's density held, so VASP warns of its stress and forces, which aren't used. The potential relaxed 20 placings of the pair, and r²SCAN 6 of those: the nearest few, and the potential's lowest. So a lower form, or a bound one further apart, can have been missed. Sites are compared without the correction for images, with each of the host's elements equally far under its pure form, and another composition can favour another site. No run with a guest had spin.", "definitions": "A binding energy is the total energy of the two lone guests' cells, less that of the pair's cell and the perfect one, so it's positive where they attract. It's corrected for each cell's elastic energy with its periodic images, by point dipoles in an anisotropic continuum, from r²SCAN's stresses and stiffness in all three methods. Each guest is on the site that r²SCAN found lowest for it alone, of those listed as tried, and may shift in a pair. Only the lowest place of each sort is given, and another, such as a second kind of void, can lie within 0.03 eV. The host lacks only the atoms that the guests replace. No further vacancy, antisite or third guest takes part, and nothing precipitates, though any of those may lie far lower. Spins are collinear, with no spin–orbit coupling. A relaxation volume is that by which the free crystal would swell, and a moment is that in the atom's own sphere. A guest's neighbours are the host's atoms up to 0.35 Å beyond its nearest. A lone guest's offset of under 0.1 Å from its site may only be left from a shaken start.", "lab_check": "Pairs in compounds haven't been checked against measurements.", "known_errors": "The cell's size is probably the largest error. Going from 108 to 256 atoms moved r²SCAN's binding energy of the closest pair by 0.004 eV (2%) for Al–Al in Cu and 0.005 (10%) for Cu–Cu in Al, but by 0.08 (48%) for Ti–O in Al, whose greatest fell by 0.06 (60%). So one of under about 0.1 eV may be the cell's, even where the methods agree. Relaxing at the coarser settings can leave 0.02 eV, which is 20% of a weak binding of 0.1 eV. In five cases, denser meshes moved r²SCAN's by up to 0.024 eV (at most 14% of a case's largest), and the other two methods', with the shared correction, by up to 0.04 (at most 42%). In two, a higher cutoff with harder datasets moved them by up to 0.008 eV (5%). Those tests moved a lone guest's relaxation volume by up to 1.3 Å³ (20%). A harder search with the same potential, from another seed, found no lower pair in 6 of 6 cases. All these tests were in Al or Cu, but for one of the self-consistent mesh in Mo. Halving the smearing moves a binding energy by 0.005 eV on average (5% of a weak one), and by up to 0.025. No second code has repeated these values.", "host's_volume_per_atom_Å³": {"r²SCAN": 11.72, "PBEsol": 11.73, "RPBE": 12.4}, "lone_guests_in_r²SCAN": {"Cu": {"site": "in place of Ni", "other_sites_tried_eV_above_it": {"in place of Al": 0.43}, "neighbours_Å": "8 Al at 2.51", "off_its_site_Å": 0.0, "Bader_charge": -1.44, "relaxation_volume_Å³": 1.8, "principal_elastic_dipoles_eV": [2.0, 2.0, 2.0]}, "O": {"site": "off-centre in a vacancy of Ni", "other_sites_tried_eV_above_it": {"off-centre in a vacancy of Al": 2.43, "between the sites": 1.11}, "neighbours_Å": "4 Al at 1.98, 1 Ni at 1.98", "off_its_site_Å": 1.17, "Bader_charge": -1.71, "relaxation_volume_Å³": 0.8, "principal_elastic_dipoles_eV": [0.3, 0.3, 2.2]}}, "pairs": [{"distance_Å": 2.06, "binding_energy_eV": {"r²SCAN": 0.028, "PBEsol": 0.024, "RPBE": 0.039}, "of_which_the_corrections_eV": {"for_images": 0.002, "to_the_densest_mesh": -0.019}, "r²SCAN": {"their_sites'_distance_Å": 2.86, "shared_neighbours": 4, "change_in_relaxation_volume_Å³": 0.1, "host's_largest_move_Å": 0.09, "Cu": {"neighbours_Å": "4 Al at 2.39, 1 Ni at 2.54, 4 Al at 2.68", "off_its_site_Å": 0.34, "Bader_charge": -1.13}, "O": {"neighbours_Å": "4 Al at 1.98", "off_its_site_Å": 1.14, "Bader_charge": -1.74}}}, {"distance_Å": 3.12, "binding_energy_eV": {"r²SCAN": -0.077, "PBEsol": -0.066, "RPBE": -0.067}, "of_which_the_corrections_eV": {"for_images": 0.002, "to_the_densest_mesh": -0.004}, "r²SCAN": {"their_sites'_distance_Å": 2.86, "shared_neighbours": 2, "change_in_relaxation_volume_Å³": 0.2, "host's_largest_move_Å": 0.29, "Cu": {"neighbours_Å": "2 Al at 2.48, 2 Al at 2.49, 2 Al at 2.54, 2 Al at 2.55, 1 Ni at 2.75, 2 Ni at 2.83", "off_its_site_Å": 0.07, "Bader_charge": -1.57}, "O": {"neighbours_Å": "2 Al at 1.97, 1 Ni at 1.99, 2 Al at 2.00", "off_its_site_Å": 1.16, "Bader_charge": -1.71}}}, {"distance_Å": 3.3, "binding_energy_eV": {"r²SCAN": -0.03, "PBEsol": -0.025, "RPBE": -0.025}, "of_which_the_corrections_eV": {"for_images": 0.002, "to_the_densest_mesh": -0.005}, "r²SCAN": {"their_sites'_distance_Å": 4.05, "shared_neighbours": 2, "change_in_relaxation_volume_Å³": 0.2, "host's_largest_move_Å": 0.29, "Cu": {"neighbours_Å": "2 Al at 2.51, 4 Al at 2.52, 2 Al at 2.54, 1 Ni at 2.84, 2 Ni at 2.85", "off_its_site_Å": 0.02, "Bader_charge": -1.44}, "O": {"neighbours_Å": "2 Al at 1.96, 1 Ni at 1.98, 2 Al at 1.99", "off_its_site_Å": 1.17, "Bader_charge": -1.72}}}, {"distance_Å": 4.39, "binding_energy_eV": {"r²SCAN": 0.008, "PBEsol": 0.009, "RPBE": 0.01}, "of_which_the_corrections_eV": {"for_images": 0.002, "to_the_densest_mesh": -0.007}, "r²SCAN": {"their_sites'_distance_Å": 4.96, "shared_neighbours": 1, "change_in_relaxation_volume_Å³": 0.1, "host's_largest_move_Å": 0.29, "Cu": {"neighbours_Å": "1 Al at 2.49, 2 Al at 2.50, 3 Al at 2.52, 1 Al at 2.53, 1 Al at 2.57, 1 Ni at 2.84", "off_its_site_Å": 0.03, "Bader_charge": -1.39}, "O": {"neighbours_Å": "2 Al at 1.96, 2 Al at 1.98, 1 Ni at 1.99", "off_its_site_Å": 1.15, "Bader_charge": -1.72}}}, {"distance_Å": 4.94, "binding_energy_eV": {"r²SCAN": 0.008, "PBEsol": 0.009, "RPBE": 0.008}, "of_which_the_corrections_eV": {"for_images": 0.001, "to_the_densest_mesh": -0.006}, "r²SCAN": {"their_sites'_distance_Å": 4.05, "shared_neighbours": 0, "change_in_relaxation_volume_Å³": 0.1, "host's_largest_move_Å": 0.29, "Cu": {"neighbours_Å": "2 Al at 2.50, 4 Al at 2.51, 2 Al at 2.52, 2 Ni at 2.85", "off_its_site_Å": 0.01, "Bader_charge": -1.38}, "O": {"neighbours_Å": "2 Al at 1.97, 2 Al at 1.98, 1 Ni at 1.98", "off_its_site_Å": 1.17, "Bader_charge": -1.71}}}, {"distance_Å": 5.71, "binding_energy_eV": {"r²SCAN": 0.007, "PBEsol": 0.009, "RPBE": 0.007}, "of_which_the_corrections_eV": {"for_images": 0.0, "to_the_densest_mesh": -0.006}, "r²SCAN": {"their_sites'_distance_Å": 4.96, "shared_neighbours": 0, "change_in_relaxation_volume_Å³": 0.1, "host's_largest_move_Å": 0.29, "Cu": {"neighbours_Å": "2 Al at 2.50, 4 Al at 2.51, 1 Al at 2.52, 1 Al at 2.55", "off_its_site_Å": 0.01, "Bader_charge": -1.44}, "O": {"neighbours_Å": "1 Al at 1.97, 3 Al at 1.98, 1 Ni at 1.98", "off_its_site_Å": 1.17, "Bader_charge": -1.71}}}], "greatest_binding_energy_of_these_eV": {"r²SCAN": 0.028, "PBEsol": 0.024, "RPBE": 0.039}, "the_methods'_agreement": {"the_closest_form": "attracts in r²SCAN, PBEsol and RPBE", "each_method's_lowest_form": "attracts in r²SCAN, PBEsol and RPBE", "methods_that_prefer_another_form_than_r²SCAN's_by_over_0.02_eV": "none"}, "pairing_constant": {"about": "The number of pairs over the product of the lone guests' numbers, all three counted per host atom, in a dilute solution at equilibrium. It's summed over the listed forms that bind, each by its number of orientations, and has no vibrational or magnetic entropy, so it's good only to an order of magnitude at best. It's less sure where a lone guest rattles on its site, as F does in Cu, whose 24 orientations could as well count as one. The guests may not move fast enough to reach it.", "log10_at_100_°C": {"r²SCAN": 1.5, "PBEsol": 1.6, "RPBE": 1.6}, "log10_at_400_°C": {"r²SCAN": 1.5, "PBEsol": 1.5, "RPBE": 1.5}}, "atoms_near_r²SCAN's_lowest_pair_Å": "Cu 0.00 0.00 0.00; O 2.06 0.00 0.00; Al 1.82 1.39 1.39; Al 1.82 -1.39 -1.39; Al 1.82 -1.39 1.39; Al 1.82 1.39 -1.39; Al -1.14 1.48 -1.48; Al -1.14 1.48 1.48; Al -1.14 -1.48 1.48; Al -1.14 -1.48 -1.48; Ni -2.54 0.00 0.00; Ni 0.35 0.00 2.85; Ni 0.35 -2.85 0.00; Ni 0.35 0.00 -2.85; Ni 0.35 2.85 0.00; Ni 3.21 0.00 -2.94; Ni 3.21 0.00 2.94; Ni 3.21 2.94 0.00; Ni 3.21 -2.94 0.00; Al 4.63 1.41 -1.41; Al 4.63 1.41 1.41; Al 4.63 -1.41 -1.41; Al 4.63 -1.41 1.41", "doubts": ["Some of these results are doubtful; see the notes after them."], "notes_on_the_results": {"doubts": ["Alone, O is in effect an interstitial bound to a vacancy, so part of a binding may be to the vacancy."]}, "run_times": ["a reference's energy against its size, by r²SCAN in VASP, 3 runs (2 to 4 atoms): 86 to 297 s each on 32 vCPUs (AMD EPYC).", "a reference's energy against its size, by PBEsol in VASP (2 atoms): 44 s on 32 vCPUs (AMD EPYC).", "a reference's energy against its size, by RPBE in VASP (2 atoms): 51 s on 32 vCPUs (AMD EPYC).", "a relaxation by r²SCAN at the quick settings, in VASP, 17 runs (108 to 109 atoms): 941 to 7,756 s each on 32 vCPUs (AMD EPYC, Intel Xeon).", "the strained host, for its stiffness, by r²SCAN in VASP, 6 runs (2 atoms): 2,172 to 2,793 s each on 32 vCPUs (AMD EPYC, Intel Xeon).", "tests of the perfect cell for a distortion and a moment, by r²SCAN in VASP (108 atoms): 7,415 s on 32 vCPUs (AMD EPYC).", "a single point by r²SCAN at the final settings, and on a denser mesh with its density held, in VASP, 14 runs (108 to 109 atoms): 1,748 to 13,964 s each on 32 vCPUs (AMD EPYC, Intel Xeon).", "a search with the learned potential PET-MAD, 9 runs: 36 to 177 s each on 8 vCPUs (AMD EPYC, Intel Xeon).", "a single point by PBEsol at the final settings, in VASP, 9 runs (108 atoms): 435 to 3,331 s each on 32 vCPUs (AMD EPYC, Intel Xeon).", "a single point by RPBE at the final settings, in VASP, 9 runs (108 atoms): 656 to 4,464 s each on 32 vCPUs (AMD EPYC, Intel Xeon)."]}